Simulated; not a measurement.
{"subject": "Diffusion of Ru's own atoms along the coincidence interface of Ru(0001) with Ta-terminated WC-type TaN(0001)", "series": ["Solutes and the host's own atoms diffusing along the coincidence interface of Ru(0001) with Ta-terminated WC-type TaN(0001), in which the moving element changes", "Diffusion of the host's own atoms along interfaces of Ru (hcp), in which the liner or cap changes"], "method": "Plane-wave PAW r²SCAN, at a cutoff of 510 eV, with no spin–orbit coupling, zero-point energy, tunnelling or entropy. The periodic cell has 187 sites and one defect, 10.8 Å from its images. Its size is fixed, as are the atoms at its second interface, 13.0 Å away through the Ru and 10.9 Å on the other side. The perfect crystal's cell has 96 sites, and meshes that are about as dense. A learned potential proposed the defect's forms and the hops between them, some of several atoms at once, from 4.5 Å into the Ru, where heights are negative, to 1.0 Å beyond the interface. An optimiser of ours then relaxed on r²SCAN's forces the forms that might be lowest, and the forms and saddles of the lowest routes, aiming at 0.03 eV/Å, on 4 k-points and with a Gaussian smearing of 0.25 eV. Those runs had no spin. Each relaxed hop was traced from end to end, in steps that move no atom by more than about 1 Å, so a short one may have no points but its ends and its top. No frequencies were calculated. Each energy is a single point on 25 k-points, with a search for lower electronic states, extrapolated from a smearing of 0.15 eV. There the program solves a few k-points and interpolates to the rest, and the search's trials take a coarser mesh. The other methods are such single points on r²SCAN's deciding structures, on 25 k-points, scaled to their own volume of Ru: PBEsol (480 eV, lengths × 0.9954) and RPBE (480 eV, lengths × 1.0116). Lengths, charges and moments are r²SCAN's. A route is a chain of hops that carries the defect on without end, at least partly along the named direction, and its migration barrier is its highest point over that defect's lowest form. An activation energy adds the cost of forming that defect, with the host's atoms taken from or given to the perfect crystal.", "known_errors": "In random cases without a gap, a second search, twice as hard and on another potential, changed the easiest direction's value by 0.03 eV on average (2% of the mean value), and by over 0.1 eV in 4 of 32, and the other direction's by 0.02 eV on average (1% of the mean value), and by over 0.1 eV in 3 of 32. In tests, mostly of metals' grain boundaries, a new search in a cell of about twice the area changed the easiest direction's value by 0.15 eV on average (8% of the mean value), and by over 0.1 eV in 7 of 12, and the other direction's by 0.13 eV on average (6% of the mean value), and by over 0.1 eV in 3 of 11. One ordered boundary or interface at 0 K isn't a real one, which is more disordered and has many routes.", "lab_check": "This sort missed its lab check, of activation energies along wires' interfaces. Differences between liners or caps were off by 0.39 eV, or 128% of their measured size. Real liners and caps are often amorphous, and ours are crystals.", "clean_interface": {"method": "r²SCAN", "surface_cells_of_wire_and_partner": [16, 13], "angle_between_their_shortest_lattice_vectors_deg": 13.9, "wire_strain_percent": 0, "partner_principal_strains_percent": [2.2, 2.2], "wire_thickness_A": 13.0, "partner_thickness_A": 10.9, "wire_atoms_in_a_full_layer": 16, "wire_atoms_added_at_the_interface": 0, "wires_outer_layers": [{"atoms": 16, "spacing_from_the_partners_first_layer_A": 2.29}], "pairs_across_the_interface": {"Ru-N": {"shortest_A": 3.73}, "Ru-Ta": {"shortest_A": 2.5, "within_3.79_A": {"pairs_per_nm2": 53.3, "mean_A": 3.03}}}, "work_of_separation_J_m2": 5.61, "work_of_parting_one_layer_within_the_wire_J_m2": 4.87, "found_by": "learned potentials' searches over translations and the number of the wire's atoms, with the lowest forms relaxed in r²SCAN. The orientation and termination were chosen, and the interface was kept sharp."}, "in_the_perfect_crystal": [{"defect": "the Ru vacancy", "searched": {"PET-MAD": {"starts": 5, "forms": 1, "paths": 2}, "r²SCAN": {"forms": 1, "paths": 1}}, "forms": [{"form": "A", "emptiest_Ru_site_before_it_was_emptied": {"neighbours_A": {"Ru": [2.64, 2.64, 2.64, 2.64, 2.64, 2.64, 2.7, 2.7, 2.7, 2.7, 2.7, 2.7]}, "next_atom_beyond_those_A": 3.78, "Voronoi_volume_A3": 13.5}, "nearest_atom_to_that_site_now_A": 2.61, "over_the_lowest_form_eV": {"r²SCAN": 0.0}}], "formation_energy_eV": {"r²SCAN": 2.89, "PBEsol": 3.11, "RPBE": 2.72}, "main_hops": [{"hop": 1, "between_forms": ["A", "A"], "atoms_that_move_A": [["Ru", 2.68]], "Ru_at_the_top": {"neighbours_A": {"Ru": [2.39, 2.44, 2.44, 2.55, 2.8, 2.81, 2.81, 2.81]}, "next_atom_beyond_those_A": 3.48, "Voronoi_volume_A3": 16.7, "Bader_charge_e": 0.09}, "top_over_its_two_ends_eV": {"r²SCAN": [2.38, 2.38]}, "top_over_the_lowest_form_eV": {"r²SCAN": 2.38}}], "lowest_route_in_any_direction": {"hops_in_a_repeat": 1, "repeat_A": 2.7, "highest_hop": 1, "migration_barrier_eV": {"r²SCAN": 2.38, "PBEsol": 2.45, "RPBE": 2.19}}}, {"defect": "the Ru interstitial", "searched": {"PET-MAD": {"starts": 44, "forms": 4, "paths": 698}, "r²SCAN": {"forms": 3, "paths": 11, "further_tops_looked_at": 11}}, "forms": [{"form": "A", "Ru_atom_farthest_off_a_site": {"neighbours_A": {"Ru": [2.11, 2.21, 2.33, 2.38, 2.56, 2.64, 2.7, 2.8]}, "next_atom_beyond_those_A": 3.2, "Voronoi_volume_A3": 12.1, "from_the_nearest_Ru_site_A": 1.08, "Bader_charge_e": -0.03}, "host_atoms_well_off_their_sites": 2, "over_the_lowest_form_eV": {"r²SCAN": 0.0}}, {"form": "C", "Ru_atom_farthest_off_a_site": {"neighbours_A": {"Ru": [2.13, 2.13, 2.13]}, "next_atom_beyond_those_A": 2.67, "Voronoi_volume_A3": 11.5, "from_the_nearest_Ru_site_A": 1.56, "Bader_charge_e": 0.01}, "host_atoms_well_off_their_sites": 1, "over_the_lowest_form_eV": {"r²SCAN": 0.62}}], "formation_energy_eV": {"r²SCAN": 8.69, "PBEsol": 9.16, "RPBE": 8.12}, "main_hops": [{"hop": 1, "between_forms": ["A", "A"], "atoms_that_move_A": [["Ru", 0.69]], "Ru_at_the_top": {"neighbours_A": {"Ru": [2.11, 2.21, 2.33, 2.38, 2.56, 2.64, 2.7, 2.8]}, "next_atom_beyond_those_A": 3.2, "Voronoi_volume_A3": 12.1, "Bader_charge_e": -0.03}, "top": "Its higher end, as no barrier was found between the two.", "top_over_its_two_ends_eV": {"r²SCAN": [0.0, 0.0]}, "top_over_the_lowest_form_eV": {"r²SCAN": 0.0}}], "lowest_route_in_any_direction": {"hops_in_a_repeat": 6, "repeat_A": 12.79, "highest_hop": 1, "migration_barrier_eV": {"r²SCAN": 0.0, "PBEsol": 0.0, "RPBE": 0.0}}}], "at_the_interface": [{"defect": "the Ru vacancy", "searched": {"PET-MAD": {"starts": 44, "forms": 13, "paths": 44}, "r²SCAN": {"forms": 10, "paths": 7, "further_tops_looked_at": 2}}, "forms": [{"form": "A", "emptiest_Ru_site_before_it_was_emptied": {"height_A": -1.25, "neighbours_A": {"Ta": [2.5], "Ru": [2.56, 2.6, 2.63, 2.64, 2.64, 2.64, 2.71, 2.73, 2.79]}, "next_atom_beyond_those_A": 3.45, "Voronoi_volume_A3": 14.2}, "nearest_atom_to_that_site_now_A": 2.27, "over_the_lowest_form_eV": {"r²SCAN": 0.0}}, {"form": "B", "emptiest_Ru_site_before_it_was_emptied": {"height_A": -1.16, "neighbours_A": {"Ta": [2.52, 3.14, 3.21], "Ru": [2.62, 2.62, 2.63, 2.63, 2.67, 2.69, 2.74, 2.76, 2.79]}, "next_atom_beyond_those_A": 3.67, "Voronoi_volume_A3": 14.3}, "nearest_atom_to_that_site_now_A": 2.16, "over_the_lowest_form_eV": {"r²SCAN": 0.66}}, {"form": "C", "emptiest_Ru_site_before_it_was_emptied": {"height_A": -3.36, "neighbours_A": {"Ru": [2.6, 2.6, 2.6, 2.6, 2.6, 2.6, 2.69, 2.69, 2.69, 2.74, 2.74, 2.74]}, "next_atom_beyond_those_A": 3.73, "Voronoi_volume_A3": 13.2}, "nearest_atom_to_that_site_now_A": 2.44, "over_the_lowest_form_eV": {"r²SCAN": 0.74}}, {"form": "D", "emptiest_Ru_site_before_it_was_emptied": {"height_A": -3.31, "neighbours_A": {"Ru": [2.56, 2.6, 2.61, 2.65, 2.66, 2.69, 2.69, 2.71, 2.71, 2.71, 2.72, 2.74]}, "next_atom_beyond_those_A": 3.71, "Voronoi_volume_A3": 13.4}, "nearest_atom_to_that_site_now_A": 2.27, "over_the_lowest_form_eV": {"r²SCAN": 0.81}}, {"form": "E", "emptiest_Ru_site_before_it_was_emptied": {"height_A": -3.31, "neighbours_A": {"Ru": [2.6, 2.62, 2.63, 2.63, 2.64, 2.66, 2.68, 2.69, 2.7, 2.71, 2.72, 2.74]}, "next_atom_beyond_those_A": 3.64, "Voronoi_volume_A3": 13.4}, "nearest_atom_to_that_site_now_A": 2.15, "over_the_lowest_form_eV": {"r²SCAN": 0.89}}, {"form": "F", "emptiest_Ru_site_before_it_was_emptied": {"height_A": -1.11, "neighbours_A": {"Ta": [2.61, 2.86, 3.22], "Ru": [2.63, 2.65, 2.68, 2.69, 2.69, 2.73, 2.75, 2.76, 2.76]}, "next_atom_beyond_those_A": 3.71, "Voronoi_volume_A3": 14.5}, "nearest_atom_to_that_site_now_A": 2.47, "over_the_lowest_form_eV": {"r²SCAN": 1.02}}, {"form": "G", "emptiest_Ru_site_before_it_was_emptied": {"height_A": -1.11, "neighbours_A": {"Ru": [2.63, 2.63, 2.65, 2.65, 2.65, 2.67, 2.69, 2.74, 2.85], "Ta": [2.74, 2.75, 3.14]}, "next_atom_beyond_those_A": 3.76, "Voronoi_volume_A3": 14.3}, "nearest_atom_to_that_site_now_A": 2.54, "over_the_lowest_form_eV": {"r²SCAN": 1.13}}, {"form": "H", "emptiest_Ru_site_before_it_was_emptied": {"height_A": -1.11, "neighbours_A": {"Ta": [2.59, 2.88, 3.19], "Ru": [2.62, 2.64, 2.66, 2.68, 2.7, 2.71, 2.71, 2.76, 2.85]}, "next_atom_beyond_those_A": 3.7, "Voronoi_volume_A3": 14.5}, "nearest_atom_to_that_site_now_A": 2.47, "over_the_lowest_form_eV": {"r²SCAN": 1.14}}], "formation_energy_eV": {"r²SCAN": 1.39, "PBEsol": 1.55, "RPBE": 1.34}, "main_hops": [{"hop": 1, "between_forms": ["A", "F"], "atoms_that_move_A": [["Ru", 2.6]], "Ru_at_the_top": {"height_A": -0.88, "neighbours_A": {"Ru": [2.48, 2.49, 2.59], "Ta": [2.48, 2.56]}, "next_atom_beyond_those_A": 2.97, "Voronoi_volume_A3": 17.2, "Bader_charge_e": -0.62}, "top_over_its_two_ends_eV": {"r²SCAN": [1.75, 0.73]}, "top_over_the_lowest_form_eV": {"r²SCAN": 1.75}}, {"hop": 2, "between_forms": ["H", "A"], "atoms_that_move_A": [["Ru", 2.59], ["Ru", 2.5]], "Ru_at_the_top": {"height_A": -0.99, "neighbours_A": {"Ru": [2.44, 2.49, 2.54, 2.58, 2.78, 2.96], "Ta": [2.55, 2.78, 3.02]}, "next_atom_beyond_those_A": 3.44, "Voronoi_volume_A3": 15.8, "Bader_charge_e": -0.38}, "top": "A saddle that converged only to 0.21 eV/Å.", "top_over_its_two_ends_eV": {"r²SCAN": [1.0, 2.13]}, "top_over_the_lowest_form_eV": {"r²SCAN": 2.13}}, {"hop": 3, "between_forms": ["F", "H"], "atoms_that_move_A": [["Ru", 2.86]], "Ru_at_the_top": {"height_A": -0.86, "neighbours_A": {"Ru": [2.48, 2.56, 2.6], "Ta": [2.54, 2.57]}, "next_atom_beyond_those_A": 3.06, "Voronoi_volume_A3": 17.3, "Bader_charge_e": -0.53}, "top_over_its_two_ends_eV": {"r²SCAN": [1.31, 1.19]}, "top_over_the_lowest_form_eV": {"r²SCAN": 2.33}}], "lowest_route_along_[2-1-10]": {"hops_in_a_repeat": 3, "repeat_A": {"[2-1-10]": 5.41, "[01-10]": 9.37}, "highest_hop": 3, "migration_barrier_eV": {"r²SCAN": 2.33, "PBEsol": 2.47, "RPBE": 2.15}}, "lowest_route_along_[01-10]": {"hops_in_a_repeat": 3, "repeat_A": {"[2-1-10]": 5.41, "[01-10]": 9.37}, "highest_hop": 3, "migration_barrier_eV": {"r²SCAN": 2.33, "PBEsol": 2.47, "RPBE": 2.15}}}, {"defect": "the Ru interstitial", "searched": {"PET-MAD": {"starts": 147, "forms": 28, "paths": 997}, "r²SCAN": {"forms": 10, "paths": 4, "further_tops_looked_at": 20}}, "forms": [{"form": "A", "Ru_atom_farthest_off_a_site": {"height_A": 0.66, "neighbours_A": {"N": [2.15], "Ta": [2.26, 2.38, 2.4], "Ru": [2.49, 2.55, 2.62]}, "next_atom_beyond_those_A": 3.29, "Voronoi_volume_A3": 13.2, "from_the_nearest_Ru_site_A": 2.4, "Bader_charge_e": -0.49}, "host_atoms_well_off_their_sites": 2, "over_the_lowest_form_eV": {"r²SCAN": 0.0}}, {"form": "B", "Ru_atom_farthest_off_a_site": {"height_A": 0.73, "neighbours_A": {"N": [2.13], "Ta": [2.24, 2.36, 2.44], "Ru": [2.45, 2.59, 2.67]}, "next_atom_beyond_those_A": 3.0, "Voronoi_volume_A3": 12.5, "from_the_nearest_Ru_site_A": 2.23, "Bader_charge_e": -0.55}, "host_atoms_well_off_their_sites": 2, "over_the_lowest_form_eV": {"r²SCAN": 0.5}}, {"form": "C", "Ru_atom_farthest_off_a_site": {"height_A": -0.43, "neighbours_A": {"Ru": [2.25, 2.29, 2.31], "Ta": [2.41, 2.51, 2.7]}, "next_atom_beyond_those_A": 2.89, "Voronoi_volume_A3": 13.3, "from_the_nearest_Ru_site_A": 1.44, "Bader_charge_e": -0.76}, "host_atoms_well_off_their_sites": 2, "over_the_lowest_form_eV": {"r²SCAN": 0.55}}, {"form": "D", "Ru_atom_farthest_off_a_site": {"height_A": -0.46, "neighbours_A": {"Ru": [2.23, 2.28, 2.35], "Ta": [2.37]}, "next_atom_beyond_those_A": 2.62, "Voronoi_volume_A3": 13.1, "from_the_nearest_Ru_site_A": 1.32, "Bader_charge_e": -0.74}, "host_atoms_well_off_their_sites": 2, "over_the_lowest_form_eV": {"r²SCAN": 0.69}}, {"form": "E", "Ru_atom_farthest_off_a_site": {"height_A": -0.49, "neighbours_A": {"Ru": [2.25, 2.27, 2.31], "Ta": [2.4, 2.5]}, "next_atom_beyond_those_A": 2.77, "Voronoi_volume_A3": 13.3, "from_the_nearest_Ru_site_A": 1.52, "Bader_charge_e": -0.7}, "host_atoms_well_off_their_sites": 2, "over_the_lowest_form_eV": {"r²SCAN": 0.71}}, {"form": "F", "Ru_atom_farthest_off_a_site": {"height_A": -0.44, "neighbours_A": {"Ru": [2.23, 2.3, 2.34], "Ta": [2.38, 2.48]}, "next_atom_beyond_those_A": 2.75, "Voronoi_volume_A3": 12.8, "from_the_nearest_Ru_site_A": 1.13, "Bader_charge_e": -0.74}, "host_atoms_well_off_their_sites": 2, "over_the_lowest_form_eV": {"r²SCAN": 1.03}}, {"form": "G", "Ru_atom_farthest_off_a_site": {"height_A": -0.71, "neighbours_A": {"Ru": [2.25, 2.25, 2.34], "Ta": [2.47]}, "next_atom_beyond_those_A": 2.75, "Voronoi_volume_A3": 13.8, "from_the_nearest_Ru_site_A": 1.6, "Bader_charge_e": -0.39}, "host_atoms_well_off_their_sites": 2, "over_the_lowest_form_eV": {"r²SCAN": 1.17}}, {"form": "H", "Ru_atom_farthest_off_a_site": {"height_A": -0.66, "neighbours_A": {"Ru": [2.23, 2.25, 2.27]}, "next_atom_beyond_those_A": 2.53, "Voronoi_volume_A3": 13.2, "from_the_nearest_Ru_site_A": 1.33, "Bader_charge_e": -0.46}, "host_atoms_well_off_their_sites": 2, "over_the_lowest_form_eV": {"r²SCAN": 1.31}}], "formation_energy_eV": {"r²SCAN": 4.46, "PBEsol": 4.53, "RPBE": 4.13}, "main_hops": [{"hop": 1, "between_forms": ["C", "C"], "atoms_that_move_A": [["Ru", 0.61]], "Ru_at_the_top": {"height_A": -0.47, "neighbours_A": {"Ru": [2.25, 2.27, 2.27], "Ta": [2.49, 2.53, 2.59]}, "next_atom_beyond_those_A": 2.83, "Voronoi_volume_A3": 13.3, "Bader_charge_e": -0.73}, "top": "A saddle that converged only to 0.17 eV/Å.", "top_over_its_two_ends_eV": {"r²SCAN": [0.11, 0.11]}, "top_over_the_lowest_form_eV": {"r²SCAN": 0.66}}, {"hop": 2, "between_forms": ["C", "D"], "atoms_that_move_A": [["Ru", 2.32], ["Ru", 2.16], ["Ru", 2.11], ["Ru", 1.36], ["Ru", 0.95]], "Ru_at_the_top": {"height_A": -0.64, "neighbours_A": {"Ru": [2.22, 2.3, 2.34, 2.79], "Ta": [2.48, 2.56, 2.76]}, "next_atom_beyond_those_A": 3.01, "Voronoi_volume_A3": 13.3, "Bader_charge_e": -0.52}, "top_over_its_two_ends_eV": {"r²SCAN": [0.68, 0.54]}, "top_over_the_lowest_form_eV": {"r²SCAN": 1.23}}, {"hop": 3, "between_forms": ["D", "G"], "atoms_that_move_A": [["Ru", 1.34], ["Ru", 0.9]], "Ru_at_the_top": {"height_A": -0.97, "neighbours_A": {"Ru": [2.3, 2.3, 2.34, 2.71, 2.74, 2.75, 2.81], "Ta": [2.5]}, "next_atom_beyond_those_A": 3.07, "Voronoi_volume_A3": 13.8, "Bader_charge_e": -0.32}, "top_over_its_two_ends_eV": {"r²SCAN": [0.57, 0.09]}, "top_over_the_lowest_form_eV": {"r²SCAN": 1.26}}, {"hop": 4, "between_forms": ["C", "G"], "atoms_that_move_A": [["Ru", 1.9], ["Ru", 1.11], ["Ru", 0.98]], "Ru_at_the_top": {"height_A": -0.45, "neighbours_A": {"Ru": [2.21, 2.26, 2.39, 2.8], "Ta": [2.43, 2.46, 2.73]}, "next_atom_beyond_those_A": 3.14, "Voronoi_volume_A3": 13.3, "Bader_charge_e": -0.68}, "top_over_its_two_ends_eV": {"r²SCAN": [0.83, 0.21]}, "top_over_the_lowest_form_eV": {"r²SCAN": 1.38}}], "lowest_route_along_[2-1-10]": {"hops_in_a_repeat": 4, "repeat_A": {"[2-1-10]": 10.82, "[01-10]": 0.0}, "highest_hop": 4, "migration_barrier_eV": {"r²SCAN": 1.38, "PBEsol": 1.65, "RPBE": 1.29}}, "lowest_route_along_[01-10]": {"hops_in_a_repeat": 4, "repeat_A": {"[2-1-10]": 5.41, "[01-10]": 9.37}, "highest_hop": 4, "migration_barrier_eV": {"r²SCAN": 1.38, "PBEsol": 1.65, "RPBE": 1.29}}}], "result": {"in the perfect crystal": {"carried_in_r²SCAN_by": "the Ru vacancy", "activation_energy_eV": {"r²SCAN": 5.27, "PBEsol": 5.57, "RPBE": 4.91}}, "along [2-1-10]": {"carried_in_r²SCAN_by": "the Ru vacancy", "activation_energy_eV": {"r²SCAN": 3.72, "PBEsol": 4.03, "RPBE": 3.49}}, "along [01-10]": {"carried_in_r²SCAN_by": "the Ru vacancy", "activation_energy_eV": {"r²SCAN": 3.72, "PBEsol": 4.03, "RPBE": 3.49}}, "easiest_direction_less_the_perfect_crystal_eV": {"r²SCAN": -1.55, "PBEsol": -1.54, "RPBE": -1.42}, "agreement": "The methods agree on the sign. In r²SCAN, PBEsol and RPBE the activation energy is lower along the interface. They span 0.13 eV, or 8% of the largest.", "log10_rates": {"about": "The common logarithm of (kT/h) exp(−E/kT), per second, with that activation energy as E. The prefactor is assumed, and entropies and correlation are left out, so it may be off by a few powers of ten.", "at_100_C": {"easiest direction": {"r²SCAN": -37.4, "PBEsol": -41.5, "RPBE": -34.2, "spread": 7.3}, "perfect crystal": {"r²SCAN": -58.3, "PBEsol": -62.3, "RPBE": -53.4, "spread": 8.9}}, "at_400_C": {"easiest direction": {"r²SCAN": -14.7, "PBEsol": -17.0, "RPBE": -13.0, "spread": 4.0}, "perfect crystal": {"r²SCAN": -26.3, "PBEsol": -28.6, "RPBE": -23.6, "spread": 5.0}}}}, "structures": {"of": "the Ru vacancy, at the interface, relaxed in r²SCAN", "cell_A": [[10.8172, 0.0, 0.0], [-5.4086, 9.368, 0.0], [-5.4086, 3.1227, 23.8692]], "interface_at_z_A": 11.93, "symbols": "N N N N N N N N N N N N N Ta Ta Ta Ta Ta Ta Ta Ta Ta Ta Ta Ta Ta Ru Ru Ru Ru Ru Ru Ru Ru Ru Ru Ru Ru Ru Ru Ru Ru Ta Ta Ta Ta Ta Ta Ta Ta Ta Ta Ta Ta Ta N N N N N N N N N N N N N Ta Ta Ta Ta Ta Ta Ta Ta Ta Ta Ta Ta Ta N N N N N N N N N N N N N Ta Ta Ta Ta Ta Ta Ta Ta Ta Ta Ta Ta Ta Ru Ru Ru Ru Ru Ru Ru Ru Ru Ru Ru Ru Ru Ru Ru Ru Ru Ru Ru Ru Ru Ru Ru Ru Ru Ru Ru Ru Ru Ru Ru Ru Ru Ru Ru Ru Ru Ru Ru Ru Ru Ru Ru Ru Ru Ru Ru Ru Ru Ru Ru Ru Ru Ru Ru Ru Ru Ru Ru Ru Ru Ru Ru Ru Ru Ru Ru Ru Ru Ru Ru Ru Ru Ru Ru Ru Ru Ru Ru", "lowest_form_A": [[-4.16, 4.31, 20.25], [-6.24, 6.51, 20.22], [3.75, 3.62, 20.25], [2.49, 8.67, 20.22], [1.67, 5.8, 20.26], [0.85, 2.87, 20.22], [0.4, 10.81, 20.25], [-0.45, 7.92, 20.26], [-1.23, 5.02, 20.26], [-7.48, 11.51, 20.22], [-2.53, 10.08, 20.22], [-3.35, 7.19, 20.22], [-5.41, 9.37, 20.2], [-2.44, 3.79, 21.71], [-4.62, 5.99, 21.71], [5.4, 3.12, 21.71], [-6.66, 8.22, 21.67], [3.34, 5.36, 21.71], [-2.89, 11.74, 21.71], [-8.73, 10.37, 21.71], [1.23, 7.56, 21.71], [0.52, 4.52, 21.71], [-5.78, 11.02, 21.67], [-0.91, 9.58, 21.71], [-1.76, 6.65, 21.71], [-3.8, 8.86, 21.67], [-4.06, 8.63, 0.07], [-0.05, 1.54, 0.07], [-1.35, 3.87, 0.1], [-2.65, 6.15, 0.1], [-1.39, 8.6, 0.1], [2.66, 1.69, 0.11], [1.4, 4.0, 0.1], [-0.0, 6.24, 0.09], [1.24, 8.59, 0.1], [5.3, 1.58, 0.25], [4.12, 3.98, 0.25], [2.72, 6.27, 0.1], [4.09, 8.56, 0.07], [8.02, 1.46, 0.11], [6.79, 3.8, 0.25], [5.54, 6.21, 0.11], [-2.52, 3.79, 13.1], [-4.69, 6.01, 13.07], [5.34, 3.14, 13.1], [-6.71, 8.23, 13.09], [3.25, 5.4, 13.05], [2.46, 2.41, 13.06], [2.04, 10.36, 13.07], [1.14, 7.55, 13.06], [0.37, 4.59, 12.89], [-5.82, 11.04, 13.08], [-0.95, 9.6, 13.08], [-1.84, 6.68, 13.08], [-3.84, 8.87, 13.09], [-4.21, 4.33, 14.54], [4.52, 6.52, 14.56], [3.69, 3.64, 14.52], [2.44, 8.67, 14.55], [1.59, 5.8, 14.47], [0.8, 2.91, 14.49], [0.36, 10.82, 14.53], [-0.51, 7.93, 14.53], [-1.3, 5.04, 14.5], [-2.1, 2.15, 14.55], [-2.57, 10.1, 14.55], [-3.41, 7.21, 14.57], [-5.45, 9.38, 14.57], [-2.53, 3.84, 15.95], [-4.62, 6.01, 15.96], [5.37, 3.13, 15.95], [-6.7, 8.18, 15.96], [3.28, 5.3, 15.94], [2.46, 2.42, 15.94], [2.03, 10.33, 15.95], [1.19, 7.46, 15.94], [0.38, 4.58, 15.9], [-5.86, 11.06, 15.95], [-0.88, 9.62, 15.95], [-1.71, 6.73, 15.95], [-3.79, 8.9, 15.96], [-4.19, 4.32, 17.39], [-6.28, 6.49, 17.39], [3.71, 3.62, 17.38], [2.45, 8.65, 17.39], [1.63, 5.77, 17.37], [0.81, 2.9, 17.37], [0.38, 10.81, 17.39], [-0.45, 7.93, 17.39], [-1.27, 5.04, 17.38], [-7.52, 11.53, 17.39], [-2.53, 10.1, 17.38], [-3.36, 7.2, 17.39], [-5.44, 9.38, 17.38], [-2.51, 3.84, 18.82], [-4.59, 6.0, 18.83], [5.39, 3.12, 18.83], [-6.68, 8.17, 18.81], [3.31, 5.3, 18.82], [-2.93, 11.78, 18.82], [-8.76, 10.33, 18.82], [1.22, 7.45, 18.83], [0.41, 4.57, 18.82], [-5.84, 11.05, 18.81], [-0.86, 9.61, 18.83], [-1.68, 6.72, 18.83], [-3.76, 8.89, 18.81], [-5.39, 9.36, 2.25], [-1.36, 2.3, 2.25], [-2.67, 4.66, 2.28], [-4.01, 7.04, 2.27], [-2.7, 9.4, 2.26], [1.34, 2.34, 2.27], [0.02, 4.67, 2.24], [-1.34, 7.02, 2.23], [-0.0, 9.36, 2.28], [4.04, 2.36, 2.33], [2.73, 4.7, 2.27], [1.38, 7.02, 2.22], [2.73, 9.33, 2.27], [6.78, 2.29, 2.33], [5.47, 4.69, 2.33], [4.12, 7.01, 2.26], [4.1, 8.57, 4.39], [8.15, 1.53, 4.39], [6.81, 3.88, 4.42], [5.47, 6.24, 4.39], [-4.01, 8.59, 4.39], [0.03, 1.55, 4.4], [-1.31, 3.88, 4.38], [-2.65, 6.23, 4.39], [-1.32, 8.58, 4.38], [2.72, 1.56, 4.39], [1.39, 3.9, 4.37], [0.04, 6.23, 4.35], [1.39, 8.57, 4.37], [5.44, 1.54, 4.42], [4.1, 3.9, 4.42], [2.75, 6.24, 4.39], [2.77, 9.34, 6.56], [6.83, 2.32, 6.56], [5.48, 4.67, 6.55], [4.13, 7.0, 6.55], [-5.35, 9.35, 6.55], [-1.31, 2.33, 6.55], [-2.63, 4.68, 6.55], [-3.98, 7.02, 6.56], [-2.64, 9.36, 6.55], [1.4, 2.33, 6.56], [0.05, 4.66, 6.52], [-1.28, 7.02, 6.52], [0.07, 9.34, 6.55], [4.11, 2.32, 6.56], [2.76, 4.65, 6.53], [1.42, 7.0, 6.53], [4.14, 8.54, 8.67], [8.18, 1.5, 8.68], [6.86, 3.89, 8.68], [5.53, 6.23, 8.67], [-3.98, 8.59, 8.67], [0.04, 1.53, 8.68], [-1.24, 3.91, 8.68], [-2.59, 6.26, 8.66], [-1.27, 8.6, 8.66], [2.76, 1.56, 8.67], [1.37, 3.9, 8.62], [0.09, 6.17, 8.61], [1.45, 8.52, 8.65], [5.49, 1.54, 8.67], [4.16, 3.86, 8.67], [2.82, 6.18, 8.64], [2.77, 9.2, 10.84], [6.82, 2.33, 10.81], [5.55, 4.62, 10.82], [4.22, 6.93, 10.82], [-5.36, 9.32, 10.85], [-1.35, 2.35, 10.81], [-2.57, 4.74, 10.81], [-3.88, 7.07, 10.83], [-2.61, 9.44, 10.84], [1.29, 2.4, 10.79], [-1.08, 7.04, 10.74], [0.15, 9.38, 10.79], [4.21, 2.3, 10.83], [2.74, 4.52, 10.75], [1.47, 6.76, 10.73]], "top_of_the_easiest_route_A": [[-4.16, 4.31, 20.25], [-6.24, 6.51, 20.22], [3.75, 3.62, 20.25], [2.49, 8.67, 20.22], [1.67, 5.8, 20.26], [0.85, 2.87, 20.22], [0.4, 10.81, 20.25], [-0.45, 7.92, 20.26], [-1.23, 5.02, 20.26], [-7.48, 11.51, 20.22], [-2.53, 10.08, 20.22], [-3.35, 7.19, 20.22], [-5.41, 9.37, 20.2], [-2.44, 3.79, 21.71], [-4.62, 5.99, 21.71], [5.4, 3.12, 21.71], [-6.66, 8.22, 21.67], [3.34, 5.36, 21.71], [-2.89, 11.74, 21.71], [-8.73, 10.37, 21.71], [1.23, 7.56, 21.71], [0.52, 4.52, 21.71], [-5.78, 11.02, 21.67], [-0.91, 9.58, 21.71], [-1.76, 6.65, 21.71], [-3.8, 8.86, 21.67], [-4.06, 8.63, 0.07], [-0.05, 1.54, 0.07], [-1.35, 3.87, 0.1], [-2.65, 6.15, 0.1], [-1.39, 8.6, 0.1], [2.66, 1.69, 0.11], [1.4, 4.0, 0.1], [-0.0, 6.24, 0.09], [1.24, 8.59, 0.1], [5.3, 1.58, 0.25], [4.12, 3.98, 0.25], [2.72, 6.27, 0.1], [4.09, 8.56, 0.07], [8.02, 1.46, 0.11], [6.79, 3.8, 0.25], [5.54, 6.21, 0.11], [-2.33, 3.78, 13.02], [-4.48, 5.98, 13.07], [5.46, 3.16, 13.09], [-6.68, 8.24, 13.1], [3.43, 5.43, 13.03], [2.56, 2.38, 13.06], [2.11, 10.4, 13.03], [1.29, 7.56, 13.1], [0.57, 4.55, 13.07], [-5.73, 11.04, 13.1], [-0.86, 9.59, 13.07], [-1.58, 6.64, 13.1], [-3.74, 8.87, 13.04], [-4.12, 4.32, 14.54], [4.61, 6.51, 14.57], [3.78, 3.63, 14.51], [2.52, 8.68, 14.57], [1.72, 5.81, 14.53], [0.89, 2.88, 14.56], [0.43, 10.82, 14.52], [-0.4, 7.94, 14.54], [-1.17, 5.0, 14.53], [-2.04, 2.16, 14.55], [-2.5, 10.08, 14.54], [-3.29, 7.19, 14.53], [-5.39, 9.37, 14.56], [-2.46, 3.84, 15.94], [-4.55, 6.0, 15.95], [5.43, 3.13, 15.95], [-6.64, 8.18, 15.96], [3.36, 5.3, 15.94], [2.52, 2.41, 15.95], [2.1, 10.34, 15.94], [1.27, 7.46, 15.96], [0.46, 4.57, 15.95], [-5.8, 11.05, 15.96], [-0.82, 9.61, 15.95], [-1.64, 6.72, 15.95], [-3.72, 8.88, 15.94], [-4.14, 4.32, 17.39], [-6.22, 6.49, 17.38], [3.76, 3.61, 17.39], [2.5, 8.66, 17.39], [1.68, 5.77, 17.39], [0.86, 2.89, 17.39], [0.42, 10.81, 17.39], [-0.41, 7.93, 17.39], [-1.23, 5.04, 17.39], [-7.48, 11.53, 17.38], [-2.48, 10.09, 17.38], [-3.31, 7.2, 17.38], [-5.39, 9.37, 17.38], [-2.48, 3.84, 18.82], [-4.57, 6.0, 18.82], [5.42, 3.12, 18.83], [-6.65, 8.17, 18.81], [3.34, 5.29, 18.82], [-2.9, 11.78, 18.82], [-8.74, 10.33, 18.82], [1.25, 7.45, 18.83], [0.43, 4.57, 18.83], [-5.81, 11.05, 18.81], [-0.84, 9.61, 18.83], [-1.66, 6.72, 18.83], [-3.74, 8.88, 18.81], [-5.43, 9.36, 2.24], [-1.4, 2.3, 2.25], [-2.71, 4.66, 2.27], [-4.06, 7.05, 2.27], [-2.75, 9.4, 2.26], [1.3, 2.35, 2.27], [-0.02, 4.67, 2.23], [-1.38, 7.03, 2.22], [-0.04, 9.36, 2.27], [4.0, 2.36, 2.33], [2.69, 4.7, 2.27], [1.34, 7.02, 2.22], [2.69, 9.33, 2.27], [6.73, 2.29, 2.33], [5.42, 4.7, 2.33], [4.08, 7.02, 2.27], [4.03, 8.57, 4.39], [8.08, 1.53, 4.39], [6.73, 3.88, 4.42], [5.38, 6.25, 4.39], [-4.09, 8.59, 4.39], [-0.05, 1.55, 4.38], [-1.39, 3.88, 4.36], [-2.73, 6.24, 4.36], [-1.4, 8.59, 4.38], [2.65, 1.56, 4.39], [1.31, 3.91, 4.37], [-0.04, 6.24, 4.35], [1.32, 8.56, 4.38], [5.36, 1.55, 4.41], [4.01, 3.9, 4.42], [2.67, 6.24, 4.38], [2.66, 9.34, 6.56], [6.71, 2.33, 6.54], [5.35, 4.66, 6.52], [4.01, 7.01, 6.56], [-5.45, 9.36, 6.54], [-1.43, 2.32, 6.53], [-2.76, 4.69, 6.53], [-4.11, 7.02, 6.54], [-2.77, 9.37, 6.56], [1.28, 2.34, 6.54], [-0.08, 4.67, 6.52], [-1.41, 7.04, 6.5], [-0.03, 9.35, 6.53], [4.0, 2.32, 6.55], [2.64, 4.68, 6.55], [1.31, 7.0, 6.54], [4.04, 8.56, 8.66], [8.04, 1.5, 8.66], [6.69, 3.93, 8.68], [5.36, 6.22, 8.62], [-4.13, 8.54, 8.72], [-0.08, 1.58, 8.65], [-1.48, 3.86, 8.6], [-2.78, 6.27, 8.61], [-1.4, 8.63, 8.63], [2.6, 1.58, 8.66], [1.22, 3.9, 8.63], [-0.12, 6.22, 8.6], [1.33, 8.51, 8.64], [5.38, 1.54, 8.66], [3.96, 3.86, 8.67], [2.68, 6.23, 8.68], [2.77, 8.95, 10.94], [6.66, 2.4, 10.81], [5.2, 4.53, 10.8], [-5.44, 9.53, 10.82], [-1.54, 2.28, 10.81], [-3.14, 5.12, 10.93], [-5.61, 7.07, 11.07], [-2.71, 9.47, 10.81], [1.14, 2.48, 10.86], [-0.48, 4.71, 10.8], [-1.39, 7.15, 10.69], [0.12, 9.36, 10.79], [4.01, 2.28, 10.82], [2.58, 4.6, 10.79], [1.2, 6.8, 10.74]]}, "run_times": ["search for forms and paths on the learned potential PET-MAD, 3 runs (97 to 188 atoms): 35 to 7,881 s each on 16 vCPUs (AMD EPYC, Intel Xeon).", "r²SCAN relaxations of forms, paths and saddles in the DFT code, 38 runs (186 to 188 atoms): 226 to 7,030 s each on 16 vCPUs (AMD EPYC, Intel Xeon).", "search for forms and paths on the learned potential PET-MAD, 36 runs (95 to 188 atoms): 2 to 5,688 s each on 8 vCPUs (AMD EPYC, Intel Xeon).", "r²SCAN single point, with a search for lower electronic states, in the DFT code, 8 runs (186 atoms): 96 to 105 s each on one H100.", "r²SCAN single point, with a search for lower electronic states, in the DFT code, 15 runs (186 to 188 atoms): 86 to 103 s each on one H200.", "PBEsol stresses of the perfect crystal, for its lattice, in the DFT code (2 atoms): 13 s on 16 vCPUs (AMD EPYC).", "PBEsol single point, with a search for lower electronic states, in the DFT code (186 atoms): 46 s on one H100.", "PBEsol single point, with a search for lower electronic states, in the DFT code, 3 runs (186 to 188 atoms): 53 to 61 s each on one H200.", "RPBE stresses of the perfect crystal, for its lattice, in the DFT code (2 atoms): 13 s on 16 vCPUs (AMD EPYC).", "RPBE single point, with a search for lower electronic states, in the DFT code (186 atoms): 56 s on one H100.", "RPBE single point, with a search for lower electronic states, in the DFT code, 3 runs (186 to 188 atoms): 45 to 52 s each on one H200.", "r²SCAN single point, with a search for lower electronic states, in the DFT code (187 atoms): 1,473 s on 16 vCPUs (AMD EPYC).", "PBEsol single point, with a search for lower electronic states, in the DFT code (187 atoms): 732 s on 16 vCPUs (AMD EPYC).", "RPBE single point, with a search for lower electronic states, in the DFT code (187 atoms): 867 s on 16 vCPUs (AMD EPYC).", "r²SCAN relaxations of forms, paths and saddles in the DFT code, 23 runs (95 to 97 atoms): 201 to 7,028 s each on 8 vCPUs (AMD EPYC, AMD EPYC 9755, Intel Xeon).", "r²SCAN single point, with a search for lower electronic states, in the DFT code, 6 runs (95 to 97 atoms): 584 to 908 s each on 8 vCPUs (AMD EPYC, Intel Xeon).", "PBEsol single point, with a search for lower electronic states, in the DFT code, 4 runs (95 to 97 atoms): 355 to 744 s each on 8 vCPUs (AMD EPYC, Intel Xeon).", "RPBE single point, with a search for lower electronic states, in the DFT code, 4 runs (95 to 97 atoms): 338 to 763 s each on 8 vCPUs (AMD EPYC, Intel Xeon)."]}